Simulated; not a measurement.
{"formula": "Ba4MgSbO8", "space_group": "Cmmm", "property": "magnetic ground state among collinear orders", "method": {"name": "r²SCAN", "program": "dft", "known_error": "On oxides and halides that come out as metals without a U in our tests, it told rightly whether a magnet has a net moment or is an antiferromagnet in 25 of 44, and gave moments to 32 of 38 that have no magnetic order. Its competing phases and elements may have used one too. Put on one zero, their energies agreed within 0.13 meV per atom in nine of ten, but about one magnetic run in fifty ended in another state."}, "notes": ["The moments are spins alone, and a site's is that within a sphere whose radius is about 0.4 of its atom's shortest bond.", "A label such as O1 counts that element's sites, in the structure's order.", "The values with spin–orbit coupling rest on a further run, with no atom moved and the spins started along c. All the others leave it out.", "r²SCAN can give a metal moments that are too large, or that the real one lacks, and can choose the wrong order."], "caution": "Some of these results are doubtful; see the notes after them.", "values": {"magnetic_order": "ferromagnetic", "kind_of_order_is_decided_in_this_method": false, "net_moment_μB_per_formula_unit": 1.0, "magnetisation_T": 0.052, "site_moments_μB": {"O1": 0.37, "O3": 0.04}, "spin_polarisation_at_fermi_level_percent": -100, "whole_band_gap_of_the_insulating_spin_eV": 4.22, "with_spin_orbit": {"sizes_of_spin_moments_μB": {"O": {"from": 0.02, "to": 0.36}}, "net_spin_moment_μB_per_formula_unit": 1.0}, "without_it_on_the_same_k_points": {"sizes_of_spin_moments_μB": {"O": {"from": 0.02, "to": 0.36}}, "net_spin_moment_μB_per_formula_unit": 1.0}, "list_of_orders": [{"order": "parallel spins", "energy_meV_per_magnetic_atom": 0}, {"order": "spins opposed in none of the O1–O1 pairs at 3.77 Å, none at 4.29 Å and all at 5.79 Å", "energy_meV_per_magnetic_atom": 1.6}, {"order": "spins opposed in all of the O1–O1 pairs at 3.77 Å, none at 4.29 Å and none at 5.79 Å", "energy_meV_per_magnetic_atom": 3.9}, {"order": "spins opposed in none of the O1–O1 pairs at 3.77 Å, all at 4.29 Å and all at 5.79 Å", "energy_meV_per_magnetic_atom": 5.0}]}, "structure": {"cell": {"a": 5.746, "b": 13.477, "c": 5.794}, "sites": [["Ba", "4i", 0, 0.358, 0], ["Ba", "4j", 0, 0.1435, 0.5], ["Mg", "2a", 0, 0, 0], ["Sb", "2c", 0.5, 0, 0.5], ["O", "4i", 0, 0.1592, 0], ["O", "4j", 0, 0.3494, 0.5], ["O", "8o", 0.2559, 0, 0.257]], "relaxed_in": "r²SCAN", "starting_structure": "a guess, made by putting other elements into another crystal's structure, and relaxing or resizing it with learned potentials"}, "ground_state": {"method": "r²SCAN", "program": "dft", "energy_above_hull_meV_per_atom": 0}, "notes_on_the_results": {"notes": ["By their coarse meshes of k-points, the list's energies can be several meV off.", "The polarisation is averaged over about 0.1 eV, and is negative since it favours the minority spin.", "The magnetic order is undecided, since the lowest states are too close to rank with confidence. One of them has opposed spins and no net moment, and the values are for another.", "This is the lowest state found from 14 collinear starts. The list's distances and energies, per magnetic atom, are from rougher runs with fewer k-points, on the structure relaxed from parallel spins. With the full k-points, and relaxed only where that promised a gain, the best other state lies 1.5 meV per magnetic atom higher. The list leaves out further states, from +5.3 up. The atoms that count as magnetic here are 1/4 of the O.", "The ground state's Fermi level lies about 0.3 eV below a gap of about 3.7 eV, with 1 hole between them for every 14 atoms. It is a half-metal, with its gap in the majority spin. The crystal's carriers and moments are those of holes in its anions' p bands. A functional without exact exchange spreads such holes too far, and so can a hybrid on the same symmetric structure. A real crystal would probably trap them, on single anions or in bonds between two, and not be a magnetic metal."]}}